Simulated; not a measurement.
{"series": "Adsorption of single atoms on GaAs(100)-(2×2), ending in As dimers with one H each", "what_changes": "the element", "about": "These values are gathered from the members' own records, and the series may have further members that aren't given here. A pair of members is compared in the methods that have both. The methods disagree on it if two put it in opposite orders, each by more than any stated margin, and it's otherwise too close to tell if one is within that margin. Signs are counted likewise. A percentage is null where the mean size is within the margin. Agreement between methods doesn't show that they're right.", "quantities": [{"quantity": "adsorption energy, in eV", "methods_and_checks": ["Plane-wave PAW DFT, with one adsorbate in a periodic slab's cell. A learned potential proposed the poses, r²SCAN+rVV10 relaxed the best, and the other functionals took its lowest structure, which they relaxed again on metals and left as it was elsewhere, so another form may be lower in them. Each value is for the lowest structure found in which the adsorbate stays whole, counted from the clean slab and the free adsorbate, and is negative for binding. A member that reacted in every start, or in effect in its lowest structure, is missing. Reactions weren't searched for and no barrier was calculated, so a member with no remark on a lower product may be only metastable too. Members can also differ in their cell, as each one's coverage shows, and unlike surfaces in their slab's thickness and in how fully they're ended."], "members": [{"member": "H", "note": "0.8 per nm²; H bonded to the surface's As at 1.51 Å, with 1 As–As bond of the slab opened; the search also met a lower product of a reaction, at -1.62 eV in r²SCAN+rVV10; its class is unchecked against measurements", "r²SCAN+rVV10": -1.59, "rev-vdW-DF2": -1.6, "RPBE-D3": -1.52, "HSE06-D3": -1.51, "ωB97M-V": -1.65}, {"member": "N", "note": "0.8 per nm²; N bonded to the surface's As at 1.82 Å, with 2 As–Ga bonds of the slab opened, reaching below the outermost atoms; the search also met a lower product of a reaction, at -4.39 eV in r²SCAN+rVV10; its class is unchecked against measurements", "r²SCAN+rVV10": -3.74, "rev-vdW-DF2": -4.06, "RPBE-D3": -3.81, "HSE06-D3": -3.66, "ωB97M-V": -3.72}, {"member": "O", "note": "0.8 per nm²; O bonded to the surface's As at 1.87 Å, with 1 As–Ga bond of the slab opened, reaching below the outermost atoms; the search also met a lower product of a reaction, at -4.93 eV in r²SCAN+rVV10; its class is unchecked against measurements", "r²SCAN+rVV10": -4.82, "rev-vdW-DF2": -5.15, "RPBE-D3": -4.73, "HSE06-D3": -4.49, "ωB97M-V": -4.77}, {"member": "F", "note": "0.8 per nm²; F bonded to the surface's Ga at 1.85 Å; this state may have a partly filled band, so its energy may depend more than usual on the coverage; its class is unchecked against measurements; its own record has a doubt", "r²SCAN+rVV10": -3.12, "rev-vdW-DF2": -3.52, "RPBE-D3": -3.17, "HSE06-D3": -2.66}, {"member": "Cl", "note": "0.8 per nm²; Cl bonded to the surface's Ga at 2.43 Å, with 2 As–Ga bonds of the slab opened; its class is unchecked against measurements", "r²SCAN+rVV10": -2.17, "rev-vdW-DF2": -2.2, "RPBE-D3": -2.11, "HSE06-D3": -2.03, "ωB97M-V": -2.11}], "agreement": {"margin": 0.05, "all methods": {"on_each_member's_sign": {"agree": 5, "disagree": 0}, "on_each_pair's_order": {"agree": 10, "disagree": 0}}, "rev-vdW-DF2 against r²SCAN+rVV10": {"on_each_member's_sign": {"agree": 5, "disagree": 0}, "on_each_pair's_order": {"agree": 10, "disagree": 0}, "mean_difference": -0.218, "mean_absolute_difference_as_percent_of_the_mean_size": 7.1, "mean_absolute_difference_in_changes_between_members_as_percent_of_their_mean_size": 13.4}, "RPBE-D3 against r²SCAN+rVV10": {"on_each_member's_sign": {"agree": 5, "disagree": 0}, "on_each_pair's_order": {"agree": 10, "disagree": 0}, "mean_difference": 0.02, "mean_absolute_difference_as_percent_of_the_mean_size": 2.2, "mean_absolute_difference_in_changes_between_members_as_percent_of_their_mean_size": 5.5}, "HSE06-D3 against r²SCAN+rVV10": {"on_each_member's_sign": {"agree": 5, "disagree": 0}, "on_each_pair's_order": {"agree": 10, "disagree": 0}, "mean_difference": 0.218, "mean_absolute_difference_as_percent_of_the_mean_size": 7.1, "mean_absolute_difference_in_changes_between_members_as_percent_of_their_mean_size": 12.6}, "ωB97M-V against r²SCAN+rVV10": {"on_each_member's_sign": {"agree": 4, "disagree": 0}, "on_each_pair's_order": {"agree": 6, "disagree": 0}, "mean_difference": 0.0175, "mean_absolute_difference_as_percent_of_the_mean_size": 1.5, "mean_absolute_difference_in_changes_between_members_as_percent_of_their_mean_size": 3.5}}}]}